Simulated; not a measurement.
{"series": "Vacancies, alone or with a guest, diffusing along the coincidence interface of tetragonal MoSi2(110) with hcp Co(0001)", "what_changes": "the moving element", "about": "These values are gathered from the members' own records, and the series may have further members that aren't given here. A pair of members is compared in the methods that have both. The methods disagree on it if two put it in opposite orders, each by more than any stated margin, and it's otherwise too close to tell if one is within that margin. Signs are counted likewise. A percentage is null where the mean size is within the margin. Agreement between methods doesn't show that they're right.", "quantities": [{"quantity": "migration barrier in the easiest direction, in eV", "methods_and_checks": ["Each migration barrier counts from the lowest state in its own cell, so an interface that binds the mover can have a higher one than the crystal and still carry more. A migration barrier leaves out the cost of forming the defect. Antisites weren't sought beside a guest, while one of the host's own defects stands for any small group that was found with that atom less or more. Guests weren't tried inside the liner or cap. This sort missed its lab check, of activation energies along wires' interfaces. Differences between liners or caps were off by 0.39 eV, or 128% of their measured size. Real liners and caps are often amorphous, and ours are crystals."], "members": [{"member": "the Si vacancy"}, {"member": "S in place of Si, with one Si vacancy"}, {"member": "the Mo vacancy"}]}, {"quantity": "segregation energy of the lowest state, in eV (negative where it's bound)", "methods_and_checks": ["Each migration barrier counts from the lowest state in its own cell, so an interface that binds the mover can have a higher one than the crystal and still carry more. A migration barrier leaves out the cost of forming the defect. Antisites weren't sought beside a guest, while one of the host's own defects stands for any small group that was found with that atom less or more. Guests weren't tried inside the liner or cap. This sort missed its lab check, of activation energies along wires' interfaces. Differences between liners or caps were off by 0.39 eV, or 128% of their measured size. Real liners and caps are often amorphous, and ours are crystals. The perfect crystal's energy, from which a segregation energy counts, is corrected to a cell of 432 sites, by a method's own change there, or else by that of r²SCAN (or RPBE, for RPBE+D4). In MoSi2 and WSi2 a defect's energy can converge slowly with the cell's size. So a weak binding's sign may differ at a lower coverage. "], "members": [{"member": "the Si vacancy"}, {"member": "S in place of Si, with one Si vacancy"}, {"member": "the Mo vacancy"}]}, {"quantity": "migration barrier in the easiest direction less the perfect crystal's, in eV", "methods_and_checks": ["Each migration barrier counts from the lowest state in its own cell, so an interface that binds the mover can have a higher one than the crystal and still carry more. A migration barrier leaves out the cost of forming the defect. Antisites weren't sought beside a guest, while one of the host's own defects stands for any small group that was found with that atom less or more. Guests weren't tried inside the liner or cap. This sort missed its lab check, of activation energies along wires' interfaces. Differences between liners or caps were off by 0.39 eV, or 128% of their measured size. Real liners and caps are often amorphous, and ours are crystals."], "members": [{"member": "the Si vacancy"}, {"member": "S in place of Si, with one Si vacancy"}, {"member": "the Mo vacancy"}]}, {"quantity": "activation energy of that mover's dilute flux in the easiest direction less the perfect crystal's, in eV (with the segregation energy counted)", "methods_and_checks": ["Each migration barrier counts from the lowest state in its own cell, so an interface that binds the mover can have a higher one than the crystal and still carry more. A migration barrier leaves out the cost of forming the defect. Antisites weren't sought beside a guest, while one of the host's own defects stands for any small group that was found with that atom less or more. Guests weren't tried inside the liner or cap. This sort missed its lab check, of activation energies along wires' interfaces. Differences between liners or caps were off by 0.39 eV, or 128% of their measured size. Real liners and caps are often amorphous, and ours are crystals. The perfect crystal's energy, from which a segregation energy counts, is corrected to a cell of 432 sites, by a method's own change there, or else by that of r²SCAN (or RPBE, for RPBE+D4). In MoSi2 and WSi2 a defect's energy can converge slowly with the cell's size. So a weak binding's sign may differ at a lower coverage. "], "members": [{"member": "the Si vacancy"}, {"member": "S in place of Si, with one Si vacancy"}, {"member": "the Mo vacancy"}]}]}